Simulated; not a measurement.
{"formula": "Ta10Ge7", "space_group": "P-31m", "property": "Bader charges", "method": {"name": "r²SCAN, with Bader's analysis of the density", "program": "our DFT code", "known_error": "In our tests on over 100 crystals, our DFT code's and VASP's mean charges of an element differed by 0.01 e in the median, and by about 0.3 e at most, in perchlorates, where our DFT code's match a calculation with all the electrons."}, "notes": ["Sites are numbered by element in the order of the structure's list, and are given only where an element's atoms differ by 0.05 e or more.", "A Bader charge is not an oxidation state: in a salt it's usually smaller, and in an alloy it also counts how the atoms share the space.", "Our own script averages the atoms' charges, and gives any maximum of the density on a bond between two like atoms of a non-metal or metalloid to those atoms.", "Electrons between the atoms, as in an electride, count as an atom's unless the density has a maximum there.", "The values leave out spin–orbit coupling."], "values": {"mean_charges_e": {"Ta": 0.85, "Ge": -1.22}, "charges_of_unlike_sites_e": {"Ta1": 0.78, "Ta2": 0.74, "Ta3": 0.92}, "mean_basin_volumes_Å3": {"Ta": 15.4, "Ge": 18.0}}, "structure": {"cell": {"a": 7.756, "c": 5.382}, "sites": [["Ta", "2c", "1/3", "2/3", 0], ["Ta", "2d", "1/3", "2/3", 0.5], ["Ta", "6k", 0.2621, 0, 0.2767], ["Ge", "1a", 0, 0, 0], ["Ge", "6k", 0.3925, 0, 0.7551]], "relaxed_in": "r²SCAN", "starting_structure": "a guess, made by putting other elements into another crystal's structure, and relaxing or resizing it with learned potentials"}, "ground_state": {"method": "r²SCAN", "program": "our DFT code", "energy_above_hull_meV_per_atom": 52, "magnetic_order": "none"}, "run_times": {"this_property": ["Our DFT code, r²SCAN single point with Bader charges (17 atoms, 324 k-points): 22 s on 16 vCPUs (AMD EPYC)."]}}